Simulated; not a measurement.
{"material": "P2₁/m TiS₃(001) on F-43m AlAs(110)", "family": "junctions of semiconductors and insulators", "design": {"substrate": "AlAs", "film": "TiS3", "fit": 1}, "method": "One abrupt interface between two stoichiometric slabs in vacuum, at 0 K, with the film strained to the substrate. Indices are on the axes of each space group's standard setting. Each crystal was relaxed beforehand in r²SCAN+rVV10 in VASP. The learned potential PET-MAD ranked its faces and endings, and with D3 chose the arrangement, and but for magnetic metals and some other magnets set the film's thinning and inner displacements and each slab's far face, which DFT holds as they are. r²SCAN+rVV10 in our DFT code (PAW, 480 eV, dipole correction) relaxed up to 6 Å on each side of the interface, and the same atoms of each slab alone, for up to three pairs of endings. The values are those of the pair with the highest work of separation less the cost of its two cuts, which is the potential's less what the bare slabs gain in DFT. Band edges are those of the unstrained bulk crystals in HSE06, plus any spin–orbit shift from r²SCAN in VASP, lined up by the atoms' potentials in each slab's middle, and followed to the interface along any field there.", "check_against_measurements": {"summary": "The valence offsets were compared with published measurements on 103 pairs, whatever face was measured, and the conduction offsets on 40, many of them derived from measured gaps. They were 0.91 and 0.93 eV off (root mean square). Half of the valence offsets were within 0.38 eV, but 19 missed by over 1 eV, and the worst by 3.9 eV. Sorted afterwards, those with a face that is said to be made neutral by a partly filled plane, or with a warning of a field, did no better than predicting no change, and those with a gap of over 6 eV were about 1.2 eV off. The work and the dipole are unchecked. About a fifth of the library was added after this comparison: most of its magnets, ordered alloys and semimetals, every crystal of over 24 atoms, and those with Pr, Nd or a noble gas.", "properties": {"valence offset": {"bar": "missed, with a mean error in a change of 0.92 eV, against a bar of 0.35 and 1.76 for predicting no change", "least_change_taken_as_resolved": "0.95 eV"}, "conduction offset": {"bar": "missed, with a mean error in a change of 0.70 eV, against a bar of 0.35 and 1.42 for predicting no change", "least_change_taken_as_resolved": "0.95 eV"}}}, "known_limit": "Our DFT code often warns that a k-mesh, which is shifted off Γ, lacks the crystal's symmetry. For 107 bulk crystals with that warning, the HSE06 gaps were within 0.1 eV of VASP's. Its effect on the slabs is untested.", "warnings": ["Nothing tests how far the two crystals would react in time, or whether this interface could be grown. Other faces, endings or oxygen contents can give very different values."], "caution": "Some of these results are doubtful; see the notes after them.", "substrate": {"formula": "AlAs", "space_group": "F-43m", "lattice_lengths_A": [5.667, 5.667, 5.667], "face": "(110)", "cells_in_the_ending": 1, "outer_planes_before_relaxing": "AlAs, AlAs at 2.0 Å", "on_the_relaxed_bare_face": "each element's outermost atom lies at a depth of 0.0 Å for As and 0.7 Å for Al", "hse06_gap_eV": 1.98, "r2scan_rvv10_gap_without_spin_orbit_coupling_eV": 1.76, "spin_orbit_coupling_included": true, "bare_ionisation_energy_eV": 5.74, "bare_electron_affinity_eV": 3.76}, "film": {"formula": "TiS3", "space_group": "P2_1/m", "lattice_lengths_A": [4.988, 3.403, 8.81], "face": "(001)", "cells_in_the_ending": 1, "outer_planes_before_relaxing": "S₂, Ti at 1.5 Å, S at 2.4 Å", "on_the_relaxed_bare_face": "each element's outermost atom lies at a depth of 0.0 Å for S and 1.5 Å for Ti", "note": "The lattice lengths are the unstrained crystal's, and the bare levels the strained film's.", "hse06_gap_eV": 1.09, "r2scan_rvv10_gap_without_spin_orbit_coupling_eV": 0.49, "spin_orbit_coupling_included": false, "bare_ionisation_energy_eV": 5.89, "bare_electron_affinity_eV": 4.8}, "fit": "4 cells of TiS₃(001) on 3 of AlAs(110), with [010] along [1-1-2], in 68.1 Å² and 150 atoms; the film is strained by +2.0% and −1.6% in the plane and −0.1% along its normal", "values": {"valence_offset_eV": -0.67, "conduction_offset_eV": -1.57, "work_of_separation_J_per_m2": 0.23, "shortest_distance_across_A": 2.58, "interface_dipole_eV": -0.53, "alignment": "staggered (type II), with the lower conduction edge in TiS₃ and the higher valence edge in AlAs"}, "standard_errors": {"valence_offset_eV": 0.2, "conduction_offset_eV": 0.2, "interface_dipole_eV": 0.2}, "definitions": {"valence_offset_eV": "The film's valence edge less the substrate's.", "conduction_offset_eV": "The film's conduction edge less the substrate's.", "work_of_separation_J_per_m2": "The energy to part the interface into two relaxed slabs, with the film still strained.", "shortest_distance_across_A": "The shortest distance between an atom of the substrate and one of the film.", "interface_dipole_eV": "How far joining raises the film's levels against the substrate's, from where a common vacuum level puts them.", "standard_errors": "Rough allowances for tied endings, a field in a slab, charge in r²SCAN's bands or a semimetal's gap on the k-mesh. They aren't statistical, and leave out the method's own error."}, "search": ["the learned potential PET-MAD, with D3's dispersion, relaxed 32 placings, and has a work of separation of 0.22 J/m² for this one", "AlAs ends, before relaxing and in one cell of its face, in AlAs, AlAs at 2.0 Å", "TiS₃ ends, before relaxing and in one cell of its face, in S₂, Ti at 1.5 Å, S at 2.4 Å"], "other_endings": [], "bonding": "shortest distance across 2.58 Å (S–Al, the film's atom first); contacts within 1.17 times their covalent radii and 0.7 Å of both atoms' shortest: S–Al 1.5 per nm² at 2.58 Å", "structure": {"cell_A": [[4.007, 5.667, 0.0], [-8.015, 5.667, 0.0], [0.0, 0.0, 56.0]], "symbols": "Al As Al As Al As Al As Al As Al As Al As Al As Al As Al As Al As Al As Al As Al As Al As Al As Al As Al As Al As Al As Al As Al As Al As Al As Al As Al As Al As S S Ti S S Ti S S S S Ti S S Ti S S S S Ti S S Ti S S S S Ti S S Ti S S S S Ti S S Ti S S S S Ti S S Ti S S S S Ti S S Ti S S S S Ti S S Ti S S S S Ti S S Ti S S S S Ti S S Ti S S S S Ti S S Ti S S S S Ti S S Ti S S", "substrate_atoms": 54, "positions_from_the_learned_potential_A": [[-4.01, 5.24, 7.46], [-2.01, 9.75, 6.78], [-2.0, 8.52, 8.9], [-4.01, 7.09, 9.02], [-4.01, 5.65, 11.02], [-2.0, 9.89, 10.98], [-2.0, 8.5, 13.0], [-4.01, 7.08, 13.0], [-4.01, 5.67, 15.01], [-6.01, 4.25, 15.01], [-2.0, 8.5, 17.01], [-4.01, 7.08, 17.01], [-4.0, 5.65, 19.0], [-2.01, 9.9, 19.02], [-2.02, 8.54, 21.09], [-4.02, 7.11, 20.98], [-4.03, 5.26, 22.54], [-1.98, 9.72, 23.21], [-4.01, 10.91, 7.46], [2.0, 4.08, 6.78], [2.0, 2.85, 8.9], [-0.0, 1.43, 9.02], [-4.01, 11.32, 11.02], [2.0, 4.22, 10.98], [2.0, 2.83, 13.0], [0.0, 1.42, 13.0], [0.0, 0.0, 15.01], [2.0, 4.25, 15.01], [2.0, 2.83, 17.01], [0.0, 1.42, 17.01], [-0.0, 0.01, 19.05], [2.0, 4.24, 19.0], [1.97, 2.84, 21.05], [0.01, 1.36, 21.11], [-3.99, 11.1, 23.05], [1.99, 4.08, 23.1], [-0.0, 5.24, 7.46], [-2.01, 4.08, 6.78], [-2.0, 2.85, 8.9], [-0.0, 7.09, 9.02], [0.0, 5.65, 11.02], [-2.0, 4.22, 10.98], [-2.0, 2.83, 13.0], [-0.0, 7.08, 13.0], [-0.0, 5.67, 15.01], [-2.0, 4.25, 15.01], [-2.0, 2.83, 17.01], [0.0, 7.08, 17.01], [0.0, 5.66, 19.0], [-1.99, 4.23, 19.01], [-1.96, 2.83, 21.06], [-0.0, 7.13, 20.97], [0.02, 5.3, 22.53], [-1.99, 4.13, 23.1], [-3.37, 10.18, 49.21], [-1.03, 8.51, 49.22], [-3.21, 3.68, 47.74], [-5.21, 5.1, 46.81], [-0.2, 7.93, 45.99], [-2.21, 9.35, 45.06], [-4.37, 4.52, 43.59], [-6.04, 5.67, 43.56], [-0.28, 8.0, 40.51], [-1.95, 9.16, 40.5], [-4.12, 4.32, 39.02], [-6.13, 5.74, 38.1], [-1.12, 8.58, 37.26], [-3.12, 9.99, 36.34], [-5.29, 5.16, 34.86], [-2.95, 3.48, 34.84], [-1.19, 8.65, 31.78], [-2.86, 9.8, 31.77], [-5.03, 4.97, 30.29], [-3.04, 3.56, 29.37], [-2.05, 9.24, 28.52], [-0.04, 7.81, 27.62], [-6.32, 6.02, 26.2], [-3.87, 4.14, 26.16], [0.63, 7.35, 49.21], [2.98, 5.67, 49.22], [-7.21, 6.51, 47.74], [-1.21, 2.26, 46.81], [-4.21, 10.76, 45.99], [1.8, 6.51, 45.06], [-0.37, 1.68, 43.59], [-2.04, 2.84, 43.56], [-4.28, 10.84, 40.51], [2.06, 6.32, 40.5], [-0.11, 1.49, 39.02], [-2.12, 2.91, 38.1], [2.89, 5.74, 37.26], [0.88, 7.16, 36.34], [-1.28, 2.33, 34.86], [-6.96, 6.32, 34.84], [2.82, 5.82, 31.78], [1.15, 6.97, 31.77], [-1.03, 2.14, 30.29], [-7.08, 6.38, 29.38], [1.99, 6.4, 28.5], [-4.11, 10.67, 27.54], [-2.22, 2.95, 26.2], [-0.09, 0.82, 25.26], [-5.38, 7.35, 49.21], [-3.03, 5.67, 49.22], [-1.2, 6.51, 47.74], [-3.21, 7.93, 46.81], [-2.21, 5.1, 45.99], [-4.21, 6.51, 45.06], [-2.37, 7.35, 43.59], [-4.04, 8.5, 43.56], [-2.28, 5.17, 40.51], [-3.95, 6.32, 40.5], [-2.12, 7.16, 39.02], [-4.12, 8.57, 38.1], [-3.12, 5.74, 37.26], [-5.13, 7.16, 36.34], [-3.28, 8.0, 34.86], [-0.94, 6.32, 34.84], [-3.19, 5.82, 31.78], [-4.87, 6.97, 31.77], [-3.03, 7.8, 30.29], [-1.02, 6.38, 29.36], [-4.05, 6.37, 28.53], [-2.04, 4.97, 27.61], [-4.25, 8.72, 26.12], [-1.91, 6.98, 26.17], [-1.37, 4.51, 49.21], [0.97, 2.84, 49.22], [-5.21, 9.35, 47.74], [0.8, 5.1, 46.81], [-6.22, 7.93, 45.99], [-0.21, 3.68, 45.06], [1.64, 4.52, 43.59], [-0.03, 5.67, 43.56], [-6.29, 8.0, 40.51], [0.06, 3.49, 40.5], [1.89, 4.32, 39.02], [-0.12, 5.74, 38.1], [0.89, 2.91, 37.26], [-1.12, 4.33, 36.34], [0.72, 5.16, 34.86], [-4.95, 9.15, 34.84], [0.81, 2.98, 31.78], [-0.86, 4.13, 31.77], [0.98, 4.97, 30.29], [-4.95, 9.3, 29.45], [-0.02, 3.52, 28.53], [-5.95, 7.9, 27.85], [-0.22, 5.85, 26.05], [1.97, 3.97, 26.3]], "relaxed_positions_A": [[-4.01, 5.24, 7.46], [-2.01, 9.75, 6.78], [-2.0, 8.52, 8.9], [-4.01, 7.09, 9.02], [-4.01, 5.65, 11.02], [-2.0, 9.89, 10.98], [-2.0, 8.5, 13.0], [-4.01, 7.08, 13.0], [-4.01, 5.67, 15.01], [-6.01, 4.25, 15.01], [-2.0, 8.5, 17.01], [-4.01, 7.08, 17.01], [-4.01, 5.66, 19.0], [-2.01, 9.91, 19.03], [-2.03, 8.56, 21.1], [-4.02, 7.12, 21.0], [-4.04, 5.28, 22.56], [-1.99, 9.74, 23.24], [-4.01, 10.91, 7.46], [2.0, 4.08, 6.78], [2.0, 2.85, 8.9], [-0.0, 1.43, 9.02], [-4.01, 11.32, 11.02], [2.0, 4.22, 10.98], [2.0, 2.83, 13.0], [0.0, 1.42, 13.0], [0.0, 0.0, 15.01], [2.0, 4.25, 15.01], [2.0, 2.83, 17.01], [0.0, 1.42, 17.01], [-0.0, 0.01, 19.04], [2.0, 4.25, 19.02], [1.98, 2.85, 21.06], [0.01, 1.39, 21.09], [-3.99, 11.13, 22.99], [1.99, 4.13, 23.13], [-0.0, 5.24, 7.46], [-2.01, 4.08, 6.78], [-2.0, 2.85, 8.9], [-0.0, 7.09, 9.02], [0.0, 5.65, 11.02], [-2.0, 4.22, 10.98], [-2.0, 2.83, 13.0], [0.0, 7.08, 13.0], [0.0, 5.67, 15.01], [-2.0, 4.25, 15.01], [-2.0, 2.83, 17.01], [0.0, 7.08, 17.01], [-0.0, 5.67, 19.0], [-2.0, 4.24, 19.02], [-1.97, 2.84, 21.05], [-0.01, 7.14, 20.99], [-0.0, 5.34, 22.59], [-2.01, 4.14, 23.11], [-3.37, 10.16, 49.18], [-1.03, 8.49, 49.18], [-3.21, 3.66, 47.7], [-5.21, 5.08, 46.77], [-0.21, 7.91, 45.95], [-2.21, 9.33, 45.02], [-4.37, 4.5, 43.55], [-6.04, 5.65, 43.53], [-0.28, 7.98, 40.47], [-1.95, 9.14, 40.46], [-4.12, 4.31, 38.98], [-6.13, 5.72, 38.06], [-1.12, 8.56, 37.22], [-3.12, 9.97, 36.3], [-5.29, 5.14, 34.82], [-2.95, 3.46, 34.8], [-1.19, 8.63, 31.75], [-2.86, 9.78, 31.73], [-5.03, 4.95, 30.25], [-3.04, 3.54, 29.34], [-2.04, 9.21, 28.48], [-0.03, 7.8, 27.55], [-6.26, 5.94, 26.18], [-3.85, 4.12, 26.09], [0.63, 7.33, 49.18], [2.98, 5.65, 49.18], [-7.21, 6.49, 47.7], [-1.21, 2.24, 46.77], [-4.21, 10.75, 45.95], [1.8, 6.49, 45.02], [-0.37, 1.66, 43.55], [-2.04, 2.82, 43.53], [-4.28, 10.82, 40.47], [2.06, 6.3, 40.46], [-0.11, 1.47, 38.98], [-2.12, 2.89, 38.06], [2.89, 5.72, 37.22], [0.88, 7.14, 36.3], [-1.28, 2.31, 34.82], [-6.96, 6.3, 34.8], [2.82, 5.8, 31.75], [1.15, 6.95, 31.73], [-1.03, 2.12, 30.25], [-7.08, 6.37, 29.33], [1.98, 6.38, 28.46], [-4.09, 10.63, 27.49], [-2.18, 2.94, 26.14], [-0.04, 0.84, 25.35], [-5.38, 7.33, 49.18], [-3.03, 5.65, 49.18], [-1.2, 6.49, 47.7], [-3.21, 7.91, 46.77], [-2.21, 5.08, 45.95], [-4.21, 6.49, 45.02], [-2.37, 7.33, 43.55], [-4.04, 8.48, 43.53], [-2.28, 5.15, 40.47], [-3.95, 6.3, 40.46], [-2.12, 7.14, 38.98], [-4.12, 8.56, 38.06], [-3.12, 5.72, 37.22], [-5.13, 7.14, 36.3], [-3.28, 7.98, 34.82], [-0.95, 6.3, 34.8], [-3.19, 5.8, 31.75], [-4.87, 6.95, 31.73], [-3.03, 7.78, 30.25], [-1.02, 6.37, 29.33], [-4.04, 6.36, 28.49], [-2.03, 4.94, 27.56], [-4.25, 8.69, 26.04], [-1.91, 6.96, 26.11], [-1.37, 4.5, 49.18], [0.97, 2.82, 49.18], [-5.21, 9.33, 47.7], [0.8, 5.08, 46.77], [-6.22, 7.91, 45.95], [-0.21, 3.66, 45.02], [1.64, 4.5, 43.55], [-0.03, 5.65, 43.53], [-6.29, 7.98, 40.47], [0.05, 3.47, 40.46], [1.89, 4.31, 38.98], [-0.12, 5.72, 38.06], [0.89, 2.89, 37.22], [-1.12, 4.31, 36.3], [0.72, 5.14, 34.82], [-4.95, 9.13, 34.8], [0.81, 2.96, 31.75], [-0.86, 4.11, 31.73], [0.98, 4.95, 30.25], [-4.97, 9.25, 29.39], [-0.03, 3.52, 28.48], [-5.97, 7.88, 27.75], [-0.21, 5.84, 25.99], [1.97, 3.97, 26.21]], "largest_force_eV_per_A": 0.022}, "notes_on_the_results": {"warnings": ["In r²SCAN's narrower gaps the two crystals' bands overlap, so charge that passes between them may make the offsets too small."]}, "run_times": ["structure search with the learned potential PET-MAD and D3 (150 atoms): 182 s on 16 vCPUs (AMD EPYC).", "r²SCAN+rVV10 potentials and edges of a bulk crystal in our DFT code, 2 runs (2 to 8 atoms): 4 s each on 16 vCPUs (AMD EPYC).", "HSE06 band edges of a bulk crystal in our DFT code, 2 runs (2 to 8 atoms): 6 s each on 16 vCPUs (AMD EPYC).", "r²SCAN+rVV10 relaxation of a slab in our DFT code, 3 runs (54 to 150 atoms): 27 to 176 s each on 16 vCPUs (AMD EPYC, Intel Xeon).", "r²SCAN+rVV10 single point of a slab in our DFT code, 3 runs (54 to 150 atoms): 21 to 121 s each on 16 vCPUs (AMD EPYC)."]}